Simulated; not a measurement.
{"material": "P-3m1 Pr₂O₃(0001) on P-4m2 HgCdTe₂(001) [zincblende (100)]", "family": "junctions of semiconductors and insulators", "design": {"substrate": "HgCdTe2", "film": "Pr2O3", "fit": 1}, "method": "One abrupt interface between two stoichiometric slabs in vacuum, at 0 K, with the film strained to the substrate. Indices are on the axes of each space group's standard setting. Each crystal was relaxed beforehand in r²SCAN+rVV10 in VASP. The learned potential PET-MAD ranked its faces and endings, and with D3 chose the arrangement, and but for magnetic metals and some other magnets set the film's thinning and inner displacements and each slab's far face, which DFT holds as they are. r²SCAN+rVV10 in our DFT code (PAW, 480 eV, dipole correction) relaxed up to 6 Å on each side of the interface, and the same atoms of each slab alone, for up to three pairs of endings. The values are those of the pair with the highest work of separation less the cost of its two cuts, which is the potential's less what the bare slabs gain in DFT. Band edges are those of the unstrained bulk crystals in HSE06, plus any spin–orbit shift from r²SCAN in VASP, lined up by the atoms' potentials in each slab's middle, and followed to the interface along any field there.", "check_against_measurements": {"summary": "The valence offsets were compared with published measurements on 103 pairs, whatever face was measured, and the conduction offsets on 40, many of them derived from measured gaps. They were 0.91 and 0.93 eV off (root mean square). Half of the valence offsets were within 0.38 eV, but 19 missed by over 1 eV, and the worst by 3.9 eV. Sorted afterwards, those with a face that is said to be made neutral by a partly filled plane, or with a warning of a field, did no better than predicting no change, and those with a gap of over 6 eV were about 1.2 eV off. The work and the dipole are unchecked. About a fifth of the library was added after this comparison: most of its magnets, ordered alloys and semimetals, every crystal of over 24 atoms, and those with Pr, Nd or a noble gas.", "properties": {"valence offset": {"bar": "missed, with a mean error in a change of 0.92 eV, against a bar of 0.35 and 1.76 for predicting no change", "least_change_taken_as_resolved": "0.95 eV"}, "conduction offset": {"bar": "missed, with a mean error in a change of 0.70 eV, against a bar of 0.35 and 1.42 for predicting no change", "least_change_taken_as_resolved": "0.95 eV"}}}, "warnings": ["Spin–orbit coupling may close or invert HgCdTe₂'s gap, which these edges don't allow for, so they may be out by a few tenths of an eV.", "Under this face, HgCdTe₂'s ordered cell has planes with unlike shares of Hg and Cd, where a random alloy's are alike. So its bare levels and the values belong to this ordering and ending, and needn't be the alloy's.", "The 4f electrons of Pr are held in the core, as for a trivalent atom, by pslibrary's PAW files with an added f projector that was set by agreement with VASP.", "HgCdTe₂ is a small ordered cell, which stands for a crystal whose mixed atoms are usually disordered. Its gap and band edges may differ from a random one's by a few tenths of an eV.", "In real Pr₂O₃, 4f levels can lie inside this gap, which may then be narrower by over 1 eV, with a higher valence edge, and neither code has them.", "Nothing tests how far the two crystals would react in time, or whether this interface could be grown. Other faces, endings or oxygen contents can give very different values."], "caution": "Some of these results are doubtful; see the notes after them.", "substrate": {"formula": "HgCdTe2", "space_group": "P-4m2", "lattice_lengths_A": [4.609, 4.609, 6.555], "face": "(001)", "cells_in_the_ending": 2, "outer_planes_before_relaxing": "Hg, Te₂ at 1.6 Å", "on_the_relaxed_bare_face": "each element's outermost atom lies at a depth of 0.0 Å for Hg, 0.1 Å for Te and 1.8 Å for Cd", "hse06_gap_eV": 0.43, "r2scan_rvv10_gap_without_spin_orbit_coupling_eV": 0.29, "spin_orbit_coupling_included": true, "bare_ionisation_energy_eV": 5.08, "bare_electron_affinity_eV": 4.64}, "film": {"formula": "Pr2O3", "space_group": "P-3m1", "lattice_lengths_A": [3.882, 3.882, 6.031], "face": "(0001)", "cells_in_the_ending": 1, "outer_planes_before_relaxing": "O, Pr at 0.6 Å, O at 2.1 Å", "on_the_relaxed_bare_face": "each element's outermost atom lies at a depth of 0.0 Å for O and 0.7 Å for Pr", "note": "The lattice lengths are the unstrained crystal's, and the bare levels the strained film's.", "hse06_gap_eV": 5.2, "r2scan_rvv10_gap_without_spin_orbit_coupling_eV": 4.14, "spin_orbit_coupling_included": true, "bare_ionisation_energy_eV": 6.75, "bare_electron_affinity_eV": 1.56}, "fit": "10 cells of Pr₂O₃(0001) on 6 of HgCdTe₂(001), with [1-100] along [110], in 127.5 Å² and 246 atoms; the film is strained by +0.8% and −3.1% in the plane and +1.7% along its normal", "values": {"valence_offset_eV": -1.98, "conduction_offset_eV": 2.78, "work_of_separation_J_per_m2": 0.36, "shortest_distance_across_A": 2.53, "interface_dipole_eV": -0.31, "alignment": "straddling (type I), with the lower conduction edge in HgCdTe₂ and the higher valence edge in HgCdTe₂"}, "standard_errors": {}, "definitions": {"valence_offset_eV": "The film's valence edge less the substrate's.", "conduction_offset_eV": "The film's conduction edge less the substrate's.", "work_of_separation_J_per_m2": "The energy to part the interface into two relaxed slabs, with the film still strained.", "shortest_distance_across_A": "The shortest distance between an atom of the substrate and one of the film.", "interface_dipole_eV": "How far joining raises the film's levels against the substrate's, from where a common vacuum level puts them."}, "search": ["the learned potential PET-MAD, with D3's dispersion, relaxed 32 placings, and has a work of separation of 0.40 J/m² for this one", "HgCdTe₂(001) is made neutral by a partly filled outer plane, and ends, before relaxing and in 2 cells of its face, in Hg, Te₂ at 1.6 Å", "Pr₂O₃ ends, before relaxing and in one cell of its face, in O, Pr at 0.6 Å, O at 2.1 Å", "HgCdTe₂'s indices are on its ordered cell's axes, and its (001) is the (100) face of its parent zincblende", "the potential has no spin, and was given La in place of Pr"], "other_endings": [], "bonding": "shortest distance across 2.53 Å (O–Hg, the film's atom first); contacts within 1.17 times their covalent radii and 0.7 Å of both atoms' shortest: Pr–Te 3.9 per nm² at 3.66–3.93 Å", "structure": {"cell_A": [[4.609, 4.609, 0.0], [-13.827, 13.827, 0.0], [0.0, 0.0, 57.6]], "symbols": "Hg Te Te Cd Cd Te Te Hg Hg Te Te Cd Cd Te Te Hg Hg Te Te Cd Cd Te Te Hg Hg Te Te Cd Cd Te Te Hg Hg Te Te Cd Cd Te Te Hg Hg Te Te Cd Cd Te Te Hg Hg Te Te Cd Cd Te Te Hg Hg Te Te Cd Cd Te Te Hg Hg Te Te Cd Cd Te Te Hg Hg Te Te Cd Cd Te Te Hg Hg Te Te Cd Cd Te Te Hg Hg Te Te Cd Cd Te Te Hg O Pr O Pr O O Pr O Pr O O Pr O Pr O O Pr O Pr O O Pr O Pr O O Pr O Pr O O Pr O Pr O O Pr O Pr O O Pr O Pr O O Pr O Pr O O Pr O Pr O O Pr O Pr O O Pr O Pr O O Pr O Pr O O Pr O Pr O O Pr O Pr O O Pr O Pr O O Pr O Pr O O Pr O Pr O O Pr O Pr O O Pr O Pr O O Pr O Pr O O Pr O Pr O O Pr O Pr O O Pr O Pr O O Pr O Pr O O Pr O Pr O O Pr O Pr O O Pr O Pr O O Pr O Pr O", "substrate_atoms": 96, "positions_from_the_learned_potential_A": [[0.0, 0.0, 7.26], [0.0, 6.58, 7.37], [-0.0, 2.63, 7.38], [-11.52, 16.12, 9.07], [2.3, 6.9, 9.07], [2.32, 4.6, 10.7], [-2.32, 4.6, 10.7], [0.0, 0.0, 12.35], [-0.0, 4.61, 12.35], [-0.0, 6.91, 14.0], [-0.0, 2.3, 14.0], [2.3, 2.3, 15.63], [2.3, 6.91, 15.63], [2.3, 4.61, 17.26], [-2.3, 4.61, 17.26], [0.0, 0.0, 18.91], [-0.0, 4.61, 18.91], [-0.0, 6.91, 20.55], [-0.0, 2.3, 20.55], [2.3, 2.3, 22.18], [2.3, 6.91, 22.18], [2.3, 4.61, 23.82], [-2.3, 4.61, 23.82], [0.0, 0.0, 25.46], [-0.0, 4.61, 25.46], [-0.0, 6.91, 27.12], [-0.01, 2.32, 27.12], [-11.52, 16.12, 28.71], [-2.31, 2.32, 28.74], [2.61, 4.58, 30.42], [-2.65, 4.64, 30.43], [-0.02, 4.62, 30.71], [-4.61, 4.61, 7.26], [-4.61, 11.19, 7.37], [-4.61, 7.24, 7.38], [-2.3, 6.91, 9.07], [-2.31, 11.51, 9.07], [-2.29, 9.21, 10.7], [-6.93, 9.21, 10.7], [-4.61, 4.61, 12.35], [-4.61, 9.22, 12.35], [-4.61, 11.52, 14.0], [-4.61, 6.91, 14.0], [-2.3, 6.91, 15.63], [-2.3, 11.52, 15.63], [-2.3, 9.22, 17.26], [-6.91, 9.22, 17.26], [-4.61, 4.61, 18.91], [-4.61, 9.22, 18.91], [-4.61, 11.52, 20.55], [-4.61, 6.91, 20.55], [-2.3, 6.91, 22.18], [-2.3, 11.52, 22.18], [-2.3, 9.22, 23.82], [-6.91, 9.22, 23.82], [-4.61, 4.61, 25.46], [-4.61, 9.22, 25.46], [-4.61, 11.5, 27.11], [-4.6, 6.93, 27.12], [-2.29, 6.94, 28.75], [-2.3, 11.49, 28.71], [-2.05, 9.24, 30.49], [-7.31, 9.19, 30.4], [-4.69, 9.26, 30.58], [-9.22, 9.22, 7.26], [-9.22, 15.8, 7.37], [-9.22, 11.85, 7.38], [-6.91, 11.51, 9.07], [-6.92, 16.12, 9.07], [-6.9, 13.82, 10.7], [-11.53, 13.82, 10.7], [-9.22, 9.22, 12.35], [-9.22, 13.83, 12.35], [-9.22, 16.13, 14.0], [-9.22, 11.52, 14.0], [-6.91, 11.52, 15.63], [-11.52, 11.52, 15.63], [-6.91, 13.83, 17.26], [-11.52, 13.83, 17.26], [-9.22, 9.22, 18.91], [-9.22, 13.83, 18.91], [-9.22, 16.13, 20.55], [-9.22, 11.52, 20.55], [-6.91, 11.52, 22.18], [-11.52, 11.52, 22.18], [-6.91, 13.83, 23.82], [-11.52, 13.83, 23.82], [-9.22, 9.22, 25.46], [-9.22, 13.83, 25.46], [-9.2, 16.12, 27.13], [-9.24, 11.54, 27.12], [-6.92, 11.52, 28.69], [-11.53, 11.53, 28.76], [-6.48, 13.8, 30.42], [-11.76, 13.85, 30.46], [-9.12, 13.75, 30.69], [-1.45, 3.43, 50.34], [-3.58, 4.07, 49.66], [1.6, 6.47, 48.09], [-1.52, 3.36, 46.55], [-3.64, 4.01, 45.85], [-1.53, 3.35, 44.06], [-3.65, 4.0, 43.39], [1.56, 6.44, 41.87], [-1.53, 3.35, 40.34], [-3.65, 3.99, 39.67], [-1.55, 3.33, 37.89], [-3.66, 3.99, 37.18], [1.52, 6.38, 35.65], [-1.62, 3.28, 34.1], [-3.77, 3.87, 33.51], [-4.22, 6.19, 50.34], [-6.34, 6.84, 49.66], [-1.17, 9.24, 48.09], [-4.28, 6.13, 46.55], [-6.4, 6.77, 45.85], [-4.29, 6.12, 44.06], [-6.41, 6.77, 43.39], [-1.21, 9.2, 41.87], [-4.3, 6.11, 40.34], [-6.42, 6.76, 39.67], [-4.3, 6.11, 37.88], [-6.44, 6.76, 37.17], [-1.26, 9.21, 35.66], [-4.39, 6.02, 34.06], [-6.47, 6.71, 33.42], [-0.53, 7.11, 50.34], [-2.65, 7.76, 49.66], [-2.09, 5.55, 48.09], [-0.6, 7.05, 46.55], [-2.71, 7.7, 45.85], [-0.61, 7.04, 44.06], [-2.72, 7.69, 43.39], [-2.13, 5.52, 41.87], [-0.61, 7.04, 40.34], [-2.73, 7.68, 39.67], [-0.63, 7.03, 37.88], [-2.75, 7.68, 37.19], [-2.12, 5.44, 35.65], [-0.71, 6.95, 34.13], [-2.83, 7.58, 33.51], [-6.98, 8.96, 50.34], [-9.11, 9.6, 49.66], [-3.93, 12.0, 48.09], [-7.05, 8.89, 46.55], [-9.17, 9.54, 45.85], [-7.06, 8.89, 44.06], [-9.18, 9.53, 43.39], [-3.97, 11.97, 41.87], [-7.06, 8.88, 40.34], [-9.18, 9.52, 39.67], [-7.08, 8.89, 37.89], [-9.19, 9.49, 37.17], [-3.95, 11.91, 35.68], [-7.12, 8.82, 34.03], [-9.27, 9.45, 33.55], [-3.3, 9.88, 50.34], [-5.42, 10.53, 49.66], [-4.86, 8.32, 48.09], [-3.36, 9.82, 46.55], [-5.48, 10.46, 45.85], [-3.37, 9.81, 44.06], [-5.49, 10.45, 43.39], [-4.89, 8.28, 41.87], [-3.38, 9.8, 40.34], [-5.5, 10.45, 39.67], [-3.38, 9.79, 37.9], [-5.5, 10.44, 37.17], [-4.95, 8.3, 35.67], [-3.42, 9.75, 34.11], [-5.51, 10.4, 33.36], [-9.75, 11.72, 50.34], [-11.87, 12.37, 49.66], [-6.7, 14.77, 48.09], [-9.81, 11.66, 46.55], [-11.93, 12.3, 45.85], [-9.82, 11.65, 44.06], [-11.94, 12.3, 43.39], [-6.74, 14.73, 41.87], [-9.83, 11.64, 40.34], [-11.95, 12.29, 39.67], [-9.84, 11.61, 37.87], [-11.98, 12.29, 37.19], [-6.84, 14.67, 35.64], [-9.94, 11.57, 34.15], [-12.04, 12.15, 33.44], [-6.06, 12.65, 50.34], [-8.18, 13.29, 49.66], [-7.62, 11.08, 48.09], [-6.13, 12.58, 46.55], [-8.25, 13.23, 45.85], [-6.14, 12.57, 44.06], [-8.26, 13.22, 43.39], [-7.66, 11.05, 41.87], [-6.14, 12.57, 40.34], [-8.26, 13.21, 39.67], [-6.14, 12.57, 37.9], [-8.26, 13.18, 37.19], [-7.65, 11.08, 35.63], [-6.27, 12.5, 33.97], [-8.45, 13.14, 33.35], [-12.51, 14.49, 50.34], [-0.81, 1.31, 49.66], [-9.46, 17.53, 48.09], [-12.58, 14.42, 46.55], [-0.87, 1.24, 45.85], [-12.59, 14.42, 44.06], [-0.88, 1.24, 43.39], [-9.5, 17.5, 41.87], [-12.59, 14.41, 40.34], [-0.89, 1.23, 39.67], [-12.6, 14.41, 37.9], [-0.89, 1.22, 37.17], [-9.5, 17.48, 35.67], [-12.64, 14.31, 34.02], [-0.92, 1.2, 33.48], [-8.83, 15.41, 50.34], [-10.95, 16.06, 49.66], [-10.39, 13.85, 48.09], [-8.89, 15.35, 46.55], [-11.01, 15.99, 45.85], [-8.9, 15.34, 44.06], [-11.02, 15.98, 43.39], [-10.43, 13.81, 41.87], [-8.91, 15.33, 40.34], [-11.03, 15.98, 39.67], [-8.93, 15.32, 37.88], [-11.05, 15.98, 37.18], [-10.48, 13.74, 35.65], [-8.99, 15.26, 34.19], [-11.08, 15.91, 33.47], [2.23, 4.35, 50.34], [0.11, 4.99, 49.66], [0.67, 2.78, 48.09], [2.17, 4.29, 46.55], [0.05, 4.93, 45.85], [2.16, 4.28, 44.06], [0.04, 4.92, 43.39], [0.64, 2.75, 41.87], [2.15, 4.27, 40.34], [0.03, 4.92, 39.67], [2.16, 4.27, 37.9], [0.03, 4.89, 37.19], [0.61, 2.8, 35.68], [2.1, 4.21, 34.03], [-0.04, 4.85, 33.34]], "relaxed_positions_A": [[0.0, 0.0, 7.26], [0.0, 6.58, 7.37], [-0.0, 2.63, 7.38], [-11.52, 16.12, 9.07], [2.3, 6.9, 9.07], [2.32, 4.6, 10.7], [-2.32, 4.6, 10.7], [0.0, 0.0, 12.35], [0.0, 4.61, 12.35], [0.0, 6.91, 14.0], [0.0, 2.3, 14.0], [2.3, 2.3, 15.63], [2.3, 6.91, 15.63], [2.3, 4.61, 17.26], [-2.3, 4.61, 17.26], [0.0, 0.0, 18.91], [0.0, 4.61, 18.91], [0.0, 6.91, 20.55], [0.0, 2.3, 20.55], [2.3, 2.3, 22.18], [2.3, 6.91, 22.18], [2.3, 4.61, 23.82], [-2.3, 4.61, 23.82], [0.0, 0.0, 25.46], [0.0, 4.61, 25.46], [0.0, 6.9, 27.1], [-0.0, 2.31, 27.1], [-11.52, 16.11, 28.74], [-2.3, 2.31, 28.75], [2.62, 4.58, 30.4], [-2.64, 4.63, 30.38], [-0.01, 4.63, 30.79], [-4.61, 4.61, 7.26], [-4.61, 11.19, 7.37], [-4.61, 7.24, 7.38], [-2.3, 6.91, 9.07], [-2.31, 11.51, 9.07], [-2.29, 9.21, 10.7], [-6.93, 9.21, 10.7], [-4.61, 4.61, 12.35], [-4.61, 9.22, 12.35], [-4.61, 11.52, 14.0], [-4.61, 6.91, 14.0], [-2.3, 6.91, 15.63], [-2.3, 11.52, 15.63], [-2.3, 9.22, 17.26], [-6.91, 9.22, 17.26], [-4.61, 4.61, 18.91], [-4.61, 9.22, 18.91], [-4.61, 11.52, 20.55], [-4.61, 6.91, 20.55], [-2.3, 6.91, 22.18], [-2.3, 11.52, 22.18], [-2.3, 9.22, 23.82], [-6.91, 9.22, 23.82], [-4.61, 4.61, 25.46], [-4.61, 9.22, 25.46], [-4.62, 11.5, 27.09], [-4.62, 6.93, 27.1], [-2.3, 6.94, 28.74], [-2.31, 11.49, 28.73], [-2.05, 9.24, 30.46], [-7.32, 9.19, 30.39], [-4.69, 9.28, 30.71], [-9.22, 9.22, 7.26], [-9.22, 15.8, 7.37], [-9.22, 11.85, 7.38], [-6.91, 11.51, 9.07], [-6.92, 16.12, 9.07], [-6.9, 13.82, 10.7], [-11.53, 13.82, 10.7], [-9.22, 9.22, 12.35], [-9.22, 13.83, 12.35], [-9.22, 16.13, 14.0], [-9.22, 11.52, 14.0], [-6.91, 11.52, 15.63], [-11.52, 11.52, 15.63], [-6.91, 13.83, 17.26], [-11.52, 13.83, 17.26], [-9.22, 9.22, 18.91], [-9.22, 13.83, 18.91], [-9.22, 16.13, 20.55], [-9.22, 11.52, 20.55], [-6.91, 11.52, 22.18], [-11.52, 11.52, 22.18], [-6.91, 13.83, 23.82], [-11.52, 13.83, 23.82], [-9.22, 9.22, 25.46], [-9.22, 13.83, 25.46], [-9.21, 16.11, 27.11], [-9.24, 11.54, 27.1], [-6.93, 11.52, 28.72], [-11.53, 11.53, 28.76], [-6.51, 13.8, 30.39], [-11.78, 13.83, 30.45], [-9.14, 13.72, 30.8], [-1.45, 3.44, 50.24], [-3.57, 4.08, 49.56], [1.6, 6.48, 47.99], [-1.51, 3.37, 46.45], [-3.63, 4.02, 45.75], [-1.52, 3.36, 43.96], [-3.64, 4.01, 43.29], [1.56, 6.45, 41.77], [-1.53, 3.36, 40.24], [-3.65, 4.0, 39.58], [-1.55, 3.33, 37.82], [-3.66, 3.99, 37.14], [1.52, 6.37, 35.62], [-1.6, 3.3, 34.13], [-3.74, 3.9, 33.54], [-4.21, 6.2, 50.24], [-6.34, 6.85, 49.56], [-1.16, 9.25, 47.99], [-4.28, 6.14, 46.45], [-6.4, 6.78, 45.75], [-4.29, 6.13, 43.96], [-6.41, 6.78, 43.29], [-1.2, 9.21, 41.77], [-4.29, 6.12, 40.24], [-6.41, 6.77, 39.58], [-4.3, 6.11, 37.8], [-6.44, 6.76, 37.14], [-1.27, 9.2, 35.64], [-4.38, 6.04, 34.09], [-6.46, 6.71, 33.41], [-0.53, 7.12, 50.24], [-2.65, 7.77, 49.56], [-2.09, 5.56, 47.99], [-0.59, 7.06, 46.45], [-2.71, 7.71, 45.75], [-0.6, 7.05, 43.96], [-2.72, 7.7, 43.29], [-2.12, 5.53, 41.77], [-0.61, 7.05, 40.24], [-2.73, 7.69, 39.58], [-0.62, 7.04, 37.81], [-2.74, 7.69, 37.15], [-2.1, 5.46, 35.64], [-0.7, 6.96, 34.13], [-2.82, 7.6, 33.5], [-6.98, 8.97, 50.24], [-9.1, 9.61, 49.56], [-3.93, 12.01, 47.99], [-7.04, 8.9, 46.45], [-9.16, 9.55, 45.75], [-7.05, 8.9, 43.96], [-9.17, 9.54, 43.29], [-3.97, 11.98, 41.77], [-7.06, 8.89, 40.24], [-9.18, 9.53, 39.58], [-7.08, 8.89, 37.82], [-9.19, 9.5, 37.12], [-3.96, 11.89, 35.63], [-7.09, 8.83, 34.03], [-9.26, 9.46, 33.58], [-3.29, 9.89, 50.24], [-5.41, 10.54, 49.56], [-4.85, 8.33, 47.99], [-3.36, 9.83, 46.45], [-5.47, 10.47, 45.75], [-3.37, 9.82, 43.96], [-5.48, 10.46, 43.29], [-4.89, 8.29, 41.77], [-3.37, 9.81, 40.24], [-5.49, 10.46, 39.58], [-3.39, 9.8, 37.83], [-5.5, 10.45, 37.13], [-4.96, 8.3, 35.63], [-3.41, 9.76, 34.11], [-5.51, 10.4, 33.32], [-9.74, 11.73, 50.24], [-11.87, 12.38, 49.56], [-6.69, 14.78, 47.99], [-9.81, 11.67, 46.45], [-11.93, 12.31, 45.75], [-9.82, 11.66, 43.96], [-11.94, 12.31, 43.29], [-6.73, 14.74, 41.77], [-9.82, 11.66, 40.24], [-11.94, 12.3, 39.58], [-9.84, 11.62, 37.79], [-11.97, 12.29, 37.15], [-6.85, 14.67, 35.61], [-9.93, 11.58, 34.15], [-12.03, 12.17, 33.45], [-6.06, 12.66, 50.24], [-8.18, 13.3, 49.56], [-7.62, 11.09, 47.99], [-6.12, 12.59, 46.45], [-8.24, 13.24, 45.75], [-6.13, 12.58, 43.96], [-8.25, 13.23, 43.29], [-7.66, 11.06, 41.77], [-6.14, 12.58, 40.24], [-8.26, 13.22, 39.58], [-6.14, 12.57, 37.83], [-8.26, 13.2, 37.15], [-7.64, 11.09, 35.6], [-6.26, 12.5, 33.99], [-8.43, 13.14, 33.31], [-12.51, 14.5, 50.24], [-0.81, 1.32, 49.56], [-9.46, 17.54, 47.99], [-12.57, 14.43, 46.45], [-0.87, 1.25, 45.75], [-12.58, 14.43, 43.96], [-0.88, 1.25, 43.29], [-9.5, 17.51, 41.77], [-12.59, 14.42, 40.24], [-0.88, 1.24, 39.58], [-12.6, 14.41, 37.81], [-0.9, 1.22, 37.13], [-9.52, 17.47, 35.63], [-12.64, 14.32, 34.02], [-0.93, 1.21, 33.5], [-8.82, 15.42, 50.24], [-10.94, 16.07, 49.56], [-10.38, 13.86, 47.99], [-8.89, 15.36, 46.45], [-11.01, 16.0, 45.75], [-8.9, 15.35, 43.96], [-11.02, 15.99, 43.29], [-10.42, 13.82, 41.77], [-8.9, 15.34, 40.24], [-11.02, 15.99, 39.58], [-8.93, 15.32, 37.81], [-11.05, 15.99, 37.14], [-10.46, 13.74, 35.63], [-8.98, 15.26, 34.17], [-11.08, 15.92, 33.48], [2.24, 4.36, 50.24], [0.12, 5.0, 49.56], [0.68, 2.79, 47.99], [2.17, 4.3, 46.45], [0.06, 4.94, 45.75], [2.17, 4.29, 43.96], [0.05, 4.93, 43.29], [0.64, 2.76, 41.77], [2.16, 4.28, 40.24], [0.04, 4.93, 39.58], [2.16, 4.27, 37.83], [0.03, 4.9, 37.15], [0.6, 2.81, 35.64], [2.1, 4.22, 34.04], [-0.04, 4.86, 33.31]], "largest_force_eV_per_A": 0.017}, "notes_on_the_results": {"warnings": ["HgCdTe₂'s bare levels, and so the dipole, are those of its partly filled plane, and may be far from a real surface's. So may the line-up, where the crystals hardly bond.", "The joined cell has rearranged, moving an atom of Hg in HgCdTe₂ by 1.3 Å, and another search could end elsewhere.", "Alone, the slab of HgCdTe₂ has rearranged, moving an atom of Hg by 1.5 Å, much as in the joined cell. Its bare levels are that slab's, and the work is measured against it."]}, "run_times": ["structure search with the learned potential PET-MAD and D3 (246 atoms): 496 s on 16 vCPUs (AMD EPYC).", "r²SCAN+rVV10 potentials and edges of a bulk crystal in our DFT code, 2 runs (4 to 5 atoms): 4 to 10 s each on 16 vCPUs (AMD EPYC, Intel Xeon).", "HSE06 band edges of a bulk crystal in our DFT code (4 atoms): 8 s on 16 vCPUs (AMD EPYC).", "HSE06 band edges of a bulk crystal in our DFT code (5 atoms): 28 s on 16 vCPUs (Intel Xeon).", "r²SCAN+rVV10 relaxation of a slab in our DFT code (246 atoms): 1,653 s on 60 vCPUs (Intel Xeon).", "r²SCAN+rVV10 single point of a slab in our DFT code (246 atoms): 503 s on 60 vCPUs (Intel Xeon).", "r²SCAN+rVV10 relaxation of a slab in our DFT code, 2 runs (96 to 150 atoms): 230 to 840 s each on 16 vCPUs (Intel Xeon).", "r²SCAN+rVV10 single point of a slab in our DFT code, 2 runs (96 to 150 atoms): 208 to 303 s each on 16 vCPUs (Intel Xeon)."]}